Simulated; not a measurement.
{"material": "amorphous Al₃₉Si₃₉La₂₂ oxynitride with 34% N", "family": "silicate, aluminate and oxynitride glasses", "design": {"Al": 39, "Mg": 0, "Sr": 0, "La": 22, "Y": 0, "Sc": 0, "Ta": 0, "Ti": 0, "nitrogen": 34}, "nominal_atomic_percent": {"Al": 15.93, "Si": 15.93, "La": 8.98, "O": 39.05, "N": 20.11}, "method": "One small cell of this glass, which a learned potential quenched from the melt. r²SCAN in the DFT code relaxed the atoms without spin, in a cell whose volume the potential had set, and HSE06 was run on the result. A gap lies between a cell's highest filled and lowest empty levels at Γ, so tail and defect states count. The formation energy is from the elements' crystals and O₂ and N₂ molecules, with no correction. The quench is many orders of magnitude faster than any real melt's, and the glass has no hydrogen or pores, so a deposited film may be denser or lighter. This composition may crystallise, unmix or lose nitrogen when it is really melted.", "check_against_measurements": "None of these values has been checked against measurements.", "atoms_in_the_cell": {"Al": 13, "La": 7, "N": 16, "O": 32, "Si": 13}, "shows_crystalline_order": false, "formation_energy_ev_per_atom": -2.509, "r2scan_gap_ev": 2.69, "hse06_gap_ev": 3.931, "relaxation": {"converged": true, "steps": 8, "energy_change_ev": -0.115, "largest_force_left_ev_per_angstrom": 0.026}, "structure_from_the_learned_potential": {"cubic_cell_side_angstrom": 10.185, "positions_angstrom": {"Al": [[4.196, 1.774, 2.824], [2.771, 6.713, 1.088], [0.25, 3.839, 3.337], [9.265, 6.177, 1.851], [4.725, 4.234, 0.909], [0.986, 1.942, 9.225], [0.375, 8.574, 7.009], [8.149, 3.306, 4.851], [8.431, 6.271, 6.563], [7.477, 3.853, 1.703], [9.038, 8.198, 4.314], [2.985, 3.927, 5.319], [5.528, 1.61, 10.155]], "La": [[7.229, 3.529, 8.055], [2.954, 9.993, 5.123], [0.884, 4.863, 7.834], [1.57, 6.679, 4.094], [3.203, 9.198, 8.91], [5.768, 6.943, 3.319], [0.748, 0.293, 2.148]], "N": [[4.778, 7.111, 7.675], [8.607, 5.731, 8.325], [4.364, 1.206, 6.347], [4.647, 8.15, 5.368], [7.232, 2.47, 0.335], [6.66, 7.422, 9.753], [9.986, 1.185, 0.179], [2.151, 7.927, 6.527], [4.068, 2.948, 4.261], [6.342, 8.865, 2.059], [7.608, 10.016, 9.752], [5.735, 1.004, 3.679], [2.61, 1.241, 8.687], [8.612, 3.715, 3.136], [0.689, 5.319, 2.102], [9.346, 7.419, 0.436]], "O": [[1.208, 3.652, 9.851], [6.596, 2.819, 5.652], [6.979, 7.017, 5.93], [8.113, 5.287, 0.767], [2.97, 3.453, 7.064], [1.737, 8.331, 0.98], [6.385, 9.328, 7.363], [8.305, 1.046, 7.448], [0.864, 8.687, 8.759], [8.572, 6.867, 3.283], [1.339, 2.872, 2.233], [0.443, 8.812, 3.812], [9.744, 7.268, 5.777], [0.532, 0.114, 6.435], [1.576, 6.349, 9.698], [5.126, 10.027, 10.147], [1.287, 4.261, 4.768], [5.911, 4.688, 2.096], [8.841, 8.647, 7.582], [3.395, 6.921, 2.746], [8.504, 4.577, 6.045], [3.07, 4.815, 1.09], [0.15, 2.533, 7.695], [3.379, 5.673, 5.605], [2.912, 0.549, 2.91], [8.188, 0.624, 2.135], [5.329, 4.985, 9.533], [5.081, 2.401, 8.618], [9.376, 2.059, 5.227], [7.746, 9.365, 4.331], [4.491, 2.453, 1.174], [4.115, 7.25, 0.083]], "Si": [[1.548, 4.14, 1.192], [7.815, 9.762, 8.065], [6.441, 9.006, 0.378], [8.344, 1.117, 0.507], [6.958, 10.106, 3.09], [9.733, 1.402, 6.639], [8.175, 6.531, 9.747], [3.709, 2.066, 7.682], [5.861, 8.012, 6.564], [0.677, 7.704, 10.032], [5.28, 1.99, 5.074], [3.624, 7.122, 6.343], [5.229, 6.604, 9.269]]}}, "structure_relaxed_by_dft": {"cubic_cell_side_angstrom": 10.185, "positions_angstrom": {"Al": [[4.222, 1.785, 2.83], [2.73, 6.666, 1.086], [0.271, 3.868, 3.299], [9.277, 6.186, 1.871], [4.736, 4.205, 0.894], [0.966, 1.904, 9.194], [0.364, 8.58, 7.025], [8.185, 3.372, 4.868], [8.437, 6.311, 6.596], [7.478, 3.864, 1.711], [9.066, 8.219, 4.316], [2.986, 3.935, 5.31], [5.552, 1.588, 10.149]], "La": [[7.221, 3.569, 8.072], [2.988, 10.021, 5.129], [0.852, 4.832, 7.781], [1.58, 6.702, 4.1], [3.193, 9.177, 8.912], [5.765, 6.951, 3.304], [0.769, 0.294, 2.137]], "N": [[4.786, 7.085, 7.686], [8.559, 5.74, 8.356], [4.409, 1.222, 6.359], [4.637, 8.117, 5.364], [7.242, 2.461, 0.356], [6.624, 7.419, 9.803], [9.993, 1.16, 0.174], [2.155, 7.973, 6.57], [4.08, 2.945, 4.276], [6.38, 8.894, 2.076], [7.584, 10.019, 9.755], [5.78, 1.04, 3.697], [2.6, 1.23, 8.657], [8.628, 3.776, 3.145], [0.738, 5.362, 2.064], [9.334, 7.444, 0.462]], "O": [[1.157, 3.626, 9.818], [6.607, 2.915, 5.663], [6.973, 6.998, 5.932], [8.114, 5.309, 0.79], [2.974, 3.451, 7.061], [1.739, 8.274, 0.946], [6.368, 9.293, 7.375], [8.272, 1.009, 7.42], [0.846, 8.717, 8.767], [8.603, 6.867, 3.314], [1.323, 2.882, 2.19], [0.47, 8.803, 3.785], [9.758, 7.289, 5.804], [0.481, 0.098, 6.407], [1.506, 6.33, 9.604], [5.103, 10.012, 10.171], [1.29, 4.263, 4.741], [5.905, 4.682, 2.092], [8.814, 8.61, 7.614], [3.404, 6.858, 2.732], [8.599, 4.605, 6.092], [3.066, 4.778, 1.015], [0.123, 2.494, 7.675], [3.307, 5.686, 5.651], [2.936, 0.566, 2.91], [8.229, 0.629, 2.138], [5.368, 4.963, 9.526], [5.091, 2.401, 8.629], [9.35, 2.071, 5.219], [7.78, 9.389, 4.34], [4.516, 2.435, 1.167], [4.07, 7.184, 0.067]], "Si": [[1.538, 4.137, 1.143], [7.794, 9.739, 8.072], [6.429, 9.01, 0.398], [8.355, 1.106, 0.508], [6.996, 10.133, 3.107], [9.688, 1.375, 6.612], [8.154, 6.554, 9.788], [3.721, 2.066, 7.683], [5.851, 7.985, 6.565], [0.654, 7.699, 10.005], [5.317, 2.023, 5.088], [3.597, 7.129, 6.376], [5.217, 6.58, 9.284]]}}, "run_times": ["a learned potential's quench at 7 K/ps in LAMMPS, 4 melts to a run, 4 runs (397 to 399 atoms): 3,567 to 5,921 s each on 4 vCPUs (AMD EPYC).", "a learned potential's quench of 6 small cells in LAMMPS (81 atoms): 324 s on 4 vCPUs (AMD EPYC).", "r²SCAN relaxation, 6 runs (81 to 83 atoms): 23 to 82 s each on 16 vCPUs (AMD EPYC, Intel Xeon).", "r²SCAN single point, 6 runs (81 to 83 atoms): 6 to 13 s each on 16 vCPUs (AMD EPYC, Intel Xeon).", "HSE06 single point, 6 runs (81 to 83 atoms): 14 to 27 s each on 16 vCPUs (AMD EPYC)."]}